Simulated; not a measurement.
{"formula": "Rb2UO2S2", "space_group": "C2/m", "property": "Bader charges", "method": {"name": "r²SCAN+rVV10, with Bader's analysis of the density", "program": "our DFT code", "known_error": "In our tests on over 100 crystals, our DFT code's and VASP's mean charges of an element differed by 0.01 e in the median, and by about 0.3 e at most, in perchlorates, where our DFT code's match a calculation with all the electrons."}, "notes": ["A Bader charge is not an oxidation state: in a salt it's usually smaller, and in an alloy it also counts how the atoms share the space.", "Our own script averages the atoms' charges, and gives any maximum of the density on a bond between two like atoms of a non-metal or metalloid to those atoms.", "The values leave out spin–orbit coupling.", "The remaining notes are on the crystal's structure and ground state.", "The gap in r²SCAN+rVV10 is typically 20 to 30% too narrow, by our tests.", "With spin–orbit coupling a gap in r²SCAN+rVV10 is usually too narrow, so it needn't be nearer the real one than the gap without."], "structure": {"cell": {"a": 12.857, "b": 4.084, "c": 7.525, "beta": 119.93}, "sites": [["Rb", "4i", 0.1761, 0, 0.6936], ["U", "2a", 0, 0, 0], ["O", "4i", 0.1575, 0, 0.0668], ["S", "4i", 0.456, 0, 0.7323]], "relaxed_in": "r²SCAN+rVV10", "starting_structure": "a guess, made by putting other elements into another crystal's structure, and relaxing or resizing it with learned potentials"}, "values": {"mean_charges_e": {"Rb": 0.84, "U": 2.66, "O": -1.03, "S": -1.15}, "mean_basin_volumes_Å3": {"Rb": 26.7, "U": 16.5, "O": 16.5, "S": 34.1}}, "ground_state": {"method": "r²SCAN+rVV10", "program": "our DFT code", "energy_above_hull_meV_per_atom": 0, "magnetic_order": "none"}, "run_times": {"this_property": ["Our DFT code, r²SCAN+rVV10 single point with Bader charges (7 atoms, 225 k-points): 68 s on 4 vCPUs (Intel Xeon)."]}}